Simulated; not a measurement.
{"material": "Cmcm InBr(110) on I4₁/a SrAu₂O₄(112)", "family": "junctions of semiconductors and insulators", "design": {"substrate": "SrAu2O4", "film": "InBr", "fit": 1}, "method": "One abrupt interface between two stoichiometric slabs in vacuum, at 0 K, with the film strained to the substrate. Indices are on the axes of each space group's standard setting. Each crystal was relaxed beforehand in r²SCAN+rVV10 in VASP. The learned potential PET-MAD ranked its faces and endings, and with D3 chose the arrangement, and but for magnetic metals and some other magnets set the film's thinning and inner displacements and each slab's far face, which DFT holds as they are. r²SCAN+rVV10 in our DFT code (PAW, 480 eV, dipole correction) relaxed up to 6 Å on each side of the interface, and the same atoms of each slab alone, for up to three pairs of endings. The values are those of the pair with the highest work of separation less the cost of its two cuts, which is the potential's less what the bare slabs gain in DFT. Band edges are those of the unstrained bulk crystals in HSE06, plus any spin–orbit shift from r²SCAN in VASP, lined up by the atoms' potentials in each slab's middle, and followed to the interface along any field there.", "check_against_measurements": {"summary": "The valence offsets were compared with published measurements on 103 pairs, whatever face was measured, and the conduction offsets on 40, many of them derived from measured gaps. They were 0.91 and 0.93 eV off (root mean square). Half of the valence offsets were within 0.38 eV, but 19 missed by over 1 eV, and the worst by 3.9 eV. Sorted afterwards, those with a face that is said to be made neutral by a partly filled plane, or with a warning of a field, did no better than predicting no change, and those with a gap of over 6 eV were about 1.2 eV off. The work and the dipole are unchecked. About a fifth of the library was added after this comparison: most of its magnets, ordered alloys and semimetals, every crystal of over 24 atoms, and those with Pr, Nd or a noble gas.", "properties": {"valence offset": {"bar": "missed, with a mean error in a change of 0.92 eV, against a bar of 0.35 and 1.76 for predicting no change", "least_change_taken_as_resolved": "0.95 eV"}, "conduction offset": {"bar": "missed, with a mean error in a change of 0.70 eV, against a bar of 0.35 and 1.42 for predicting no change", "least_change_taken_as_resolved": "0.95 eV"}}}, "known_limit": "Our DFT code often warns that a k-mesh, which is shifted off Γ, lacks the crystal's symmetry. For 107 bulk crystals with that warning, the HSE06 gaps were within 0.1 eV of VASP's. Its effect on the slabs is untested.", "warnings": ["Nothing tests how far the two crystals would react in time, or whether this interface could be grown. Other faces, endings or oxygen contents can give very different values."], "caution": "Some of these results are doubtful; see the notes after them.", "substrate": {"formula": "SrAu2O4", "space_group": "I4_1/a", "lattice_lengths_A": [6.176, 6.176, 10.201], "face": "(112)", "cells_in_the_ending": 1, "outer_planes_before_relaxing": "AuO, O at 0.5 Å, O at 0.9 Å, Sr₂Au₂O₂ at 1.7 Å (the cut goes through a plane of Au₂O₂, and leaves it partly filled, with AuO)", "on_the_relaxed_bare_face": "each element's outermost atom lies at a depth of 0.0 Å for O, 0.5 Å for Au and 1.6 Å for Sr", "hse06_gap_eV": 3.13, "r2scan_rvv10_gap_without_spin_orbit_coupling_eV": 1.93, "spin_orbit_coupling_included": true, "bare_ionisation_energy_eV": 7.58, "bare_electron_affinity_eV": 4.45}, "film": {"formula": "InBr", "space_group": "Cmcm", "lattice_lengths_A": [4.499, 12.216, 4.54], "face": "(110)", "cells_in_the_ending": 1, "outer_planes_before_relaxing": "In, Br at 1.0 Å, Br at 2.3 Å", "on_the_relaxed_bare_face": "each element's outermost atom lies at a depth of 0.0 Å for In and 0.8 Å for Br", "note": "The lattice lengths are the unstrained crystal's, and the bare levels the strained film's.", "hse06_gap_eV": 1.31, "r2scan_rvv10_gap_without_spin_orbit_coupling_eV": 1.1, "spin_orbit_coupling_included": true, "bare_ionisation_energy_eV": 4.69, "bare_electron_affinity_eV": 3.38}, "fit": "2 cells of InBr(110) on 1 of SrAu₂O₄(112), with [1-10] along [11-1], in 58.6 Å² and 132 atoms; the film is strained by +3.2% and −3.8% in the plane and +1.1% along its normal", "values": {"valence_offset_eV": 1.26, "conduction_offset_eV": -0.57, "work_of_separation_J_per_m2": 1.77, "shortest_distance_across_A": 2.02, "interface_dipole_eV": -1.64, "alignment": "straddling (type I), with the lower conduction edge in InBr and the higher valence edge in InBr"}, "standard_errors": {"valence_offset_eV": 0.06, "conduction_offset_eV": 0.06, "interface_dipole_eV": 0.06}, "definitions": {"valence_offset_eV": "The film's valence edge less the substrate's.", "conduction_offset_eV": "The film's conduction edge less the substrate's.", "work_of_separation_J_per_m2": "The energy to part the interface into two relaxed slabs, with the film still strained.", "shortest_distance_across_A": "The shortest distance between an atom of the substrate and one of the film.", "interface_dipole_eV": "How far joining raises the film's levels against the substrate's, from where a common vacuum level puts them.", "standard_errors": "Rough allowances for tied endings, a field in a slab, charge in r²SCAN's bands or a semimetal's gap on the k-mesh. They aren't statistical, and leave out the method's own error."}, "search": ["the learned potential PET-MAD, with D3's dispersion, relaxed 64 placings of 2 pairs of endings, and has a work of separation of 1.66 J/m² for this one", "SrAu₂O₄ ends, before relaxing and in one cell of its face, in AuO, O at 0.5 Å, O at 0.9 Å, Sr₂Au₂O₂ at 1.7 Å (the cut goes through a plane of Au₂O₂, and leaves it partly filled, with AuO)", "InBr ends, before relaxing and in one cell of its face, in In, Br at 1.0 Å, Br at 2.3 Å"], "other_endings": ["in the same DFT with InBr ending in Br, In at 1.0 Å, In at 1.9 Å, Br at 2.9 Å, which ranks 0.27 J/m² behind: valence offset +1.13 eV, conduction offset −0.69 eV, dipole −1.22 eV and work of separation 1.52 J/m², with a bare ionisation energy of 5.23 eV for InBr and In–O nearest across (its joined cell's furthest atom, of In, moved 2.81 Å; less sure, for a field in a slab, next to no gap in the joined cell, states deep in a bare slab's gap, a rearranged joined cell and the start of a reaction or of mixing)"], "bonding": "shortest distance across 2.02 Å (In–O, the film's atom first); contacts within 1.17 times their covalent radii and 0.7 Å of both atoms' shortest: In–O 6.8 per nm² at 2.02–2.14 Å, Br–Au 1.7 per nm² at 2.41 Å, In–Au 1.7 per nm² at 2.61 Å, Br–Sr 1.7 per nm² at 3.53 Å", "structure": {"cell_A": [[6.714, 0.0, 0.0], [0.0, 8.734, 0.0], [0.0, 0.0, 60.48]], "symbols": "Au O O O O Sr Sr Au Au O O O O Au Au O O O O Sr Sr Au Au O O O O Au Au O O O O Sr Sr Au Au O O O O Au Au O O O O Sr Sr Au Au O O O O Au Au O O O O Sr Sr Au Au O O O O Au Au O O O O Sr Sr Au Au O O O O Au In Br Br In In Br Br In In Br Br In In Br Br In In Br Br In In Br Br In In Br Br In In Br Br In In Br Br In In Br Br In In Br Br In In Br Br In", "substrate_atoms": 84, "positions_from_the_learned_potential_A": [[2.61, 5.67, 7.97], [3.78, 4.12, 7.66], [4.52, 0.53, 8.28], [6.04, 6.73, 8.51], [1.69, 4.52, 9.29], [2.65, 2.08, 9.08], [5.8, 4.29, 9.15], [1.0, 7.52, 9.19], [4.37, 7.58, 9.2], [0.13, 1.97, 9.44], [2.68, 8.35, 9.95], [4.19, 5.89, 10.39], [4.53, 2.78, 10.77], [5.75, 1.17, 10.86], [2.31, 5.42, 10.97], [0.12, 8.26, 10.98], [0.45, 4.97, 11.52], [2.07, 2.49, 11.8], [4.68, 0.35, 12.41], [5.44, 6.61, 12.49], [2.1, 0.03, 12.48], [3.75, 3.28, 12.54], [0.39, 3.28, 12.56], [2.84, 6.27, 12.69], [5.43, 4.07, 13.31], [0.32, 1.6, 13.66], [0.7, 7.13, 14.11], [1.81, 5.46, 14.2], [5.17, 1.09, 14.2], [2.92, 3.78, 14.3], [3.3, 0.58, 14.75], [4.91, 6.85, 15.1], [0.79, 4.66, 15.74], [1.55, 2.18, 15.86], [4.91, 4.37, 15.86], [6.59, 7.64, 15.86], [3.23, 7.64, 15.86], [5.67, 1.89, 15.98], [1.55, 8.44, 16.63], [3.16, 5.97, 16.97], [3.54, 2.77, 17.42], [4.65, 1.09, 17.52], [1.29, 5.46, 17.52], [5.76, 8.15, 17.62], [6.14, 4.95, 18.07], [1.03, 2.48, 18.41], [3.63, 0.3, 19.06], [4.39, 6.55, 19.18], [1.03, -0.0, 19.18], [2.71, 3.28, 19.18], [6.07, 3.28, 19.18], [1.79, 6.25, 19.3], [4.39, 4.07, 19.95], [6.0, 1.6, 20.29], [6.38, 7.13, 20.74], [0.78, 5.46, 20.84], [4.13, 1.09, 20.84], [1.88, 3.78, 20.94], [2.27, 0.58, 21.39], [3.87, 6.85, 21.73], [6.45, 4.64, 22.36], [0.55, 2.22, 22.51], [3.87, 4.32, 22.52], [5.54, 7.65, 22.48], [2.19, 7.65, 22.47], [4.64, 1.86, 22.64], [0.51, 8.47, 23.2], [2.1, 5.94, 23.51], [2.52, 2.75, 24.09], [3.61, 1.11, 24.2], [0.25, 5.47, 24.11], [4.7, 8.13, 24.25], [5.11, 4.95, 24.82], [6.68, 2.63, 25.1], [2.59, 0.27, 25.76], [3.33, 6.49, 25.73], [6.7, 0.05, 25.61], [1.59, 3.5, 25.96], [5.03, 3.3, 26.0], [0.79, 6.43, 25.78], [3.34, 4.16, 26.77], [5.37, 1.62, 27.14], [5.27, 7.15, 27.32], [2.3, 1.31, 27.47], [3.95, 0.23, 52.82], [0.04, 0.23, 51.93], [3.6, 2.42, 50.71], [6.58, 2.42, 49.75], [2.24, 0.24, 48.54], [5.05, 0.23, 47.6], [1.98, 2.43, 46.29], [4.82, 2.44, 45.25], [0.6, 0.23, 44.37], [3.45, 0.23, 43.33], [0.38, 2.43, 42.01], [3.22, 2.44, 40.98], [5.71, 0.23, 40.1], [1.84, 0.23, 39.06], [5.49, 2.43, 37.74], [1.62, 2.44, 36.71], [4.11, 0.23, 35.83], [0.24, 0.23, 34.79], [3.75, 2.43, 33.47], [6.58, 2.57, 32.44], [2.26, 0.21, 31.83], [5.12, 0.17, 30.69], [1.82, 2.33, 29.61], [4.51, 0.08, 28.17], [3.95, 4.6, 52.82], [0.04, 4.6, 51.93], [3.6, 6.79, 50.71], [6.58, 6.79, 49.75], [2.24, 4.61, 48.54], [5.05, 4.59, 47.6], [1.98, 6.8, 46.29], [4.82, 6.8, 45.25], [0.6, 4.59, 44.37], [3.45, 4.59, 43.33], [0.38, 6.8, 42.01], [3.22, 6.8, 40.98], [5.71, 4.59, 40.1], [1.84, 4.59, 39.06], [5.49, 6.8, 37.74], [1.62, 6.8, 36.71], [4.11, 4.59, 35.83], [0.24, 4.59, 34.79], [3.89, 6.76, 33.57], [6.67, 6.56, 32.29], [2.68, 4.83, 31.05], [5.44, 4.68, 29.96], [1.9, 6.84, 28.95], [6.59, 5.46, 27.37]], "relaxed_positions_A": [[2.61, 5.67, 7.97], [3.78, 4.12, 7.66], [4.52, 0.53, 8.28], [6.04, 6.73, 8.51], [1.69, 4.52, 9.29], [2.65, 2.08, 9.08], [5.8, 4.29, 9.15], [1.0, 7.52, 9.19], [4.37, 7.58, 9.2], [0.13, 1.97, 9.44], [2.68, 8.35, 9.95], [4.19, 5.89, 10.39], [4.53, 2.78, 10.77], [5.75, 1.17, 10.86], [2.31, 5.42, 10.97], [0.12, 8.26, 10.98], [0.45, 4.97, 11.52], [2.07, 2.49, 11.8], [4.68, 0.35, 12.41], [5.44, 6.61, 12.49], [2.1, 0.03, 12.48], [3.75, 3.28, 12.54], [0.39, 3.28, 12.56], [2.84, 6.27, 12.69], [5.43, 4.07, 13.31], [0.32, 1.6, 13.66], [0.7, 7.13, 14.11], [1.81, 5.46, 14.2], [5.17, 1.09, 14.2], [2.92, 3.78, 14.3], [3.3, 0.58, 14.75], [4.91, 6.85, 15.1], [0.79, 4.66, 15.74], [1.55, 2.18, 15.86], [4.91, 4.37, 15.86], [6.59, 7.64, 15.86], [3.23, 7.64, 15.86], [5.67, 1.89, 15.98], [1.55, 8.44, 16.63], [3.16, 5.97, 16.97], [3.54, 2.77, 17.42], [4.65, 1.09, 17.52], [1.29, 5.46, 17.52], [5.76, 8.15, 17.62], [6.14, 4.95, 18.07], [1.03, 2.48, 18.41], [3.63, 0.3, 19.06], [4.39, 6.55, 19.18], [1.03, 0.0, 19.18], [2.71, 3.28, 19.18], [6.07, 3.28, 19.18], [1.79, 6.25, 19.3], [4.39, 4.07, 19.95], [6.0, 1.6, 20.29], [6.38, 7.13, 20.74], [0.78, 5.46, 20.84], [4.13, 1.09, 20.84], [1.88, 3.78, 20.94], [2.27, 0.58, 21.39], [3.87, 6.85, 21.73], [6.45, 4.65, 22.37], [0.55, 2.23, 22.5], [3.88, 4.33, 22.5], [5.54, 7.65, 22.48], [2.19, 7.65, 22.46], [4.65, 1.86, 22.64], [0.51, 8.47, 23.18], [2.11, 5.94, 23.51], [2.54, 2.77, 24.07], [3.62, 1.12, 24.19], [0.26, 5.48, 24.11], [4.7, 8.14, 24.24], [5.13, 4.96, 24.81], [6.71, 2.63, 25.1], [2.6, 0.28, 25.74], [3.35, 6.5, 25.71], [6.71, 0.05, 25.59], [1.62, 3.5, 25.96], [5.06, 3.31, 25.99], [0.81, 6.43, 25.78], [3.37, 4.16, 26.76], [5.38, 1.63, 27.11], [5.29, 7.18, 27.3], [2.31, 1.32, 27.45], [3.93, 0.22, 52.8], [0.02, 0.22, 51.91], [3.58, 2.41, 50.69], [6.56, 2.41, 49.73], [2.22, 0.23, 48.52], [5.03, 0.22, 47.59], [1.96, 2.42, 46.27], [4.81, 2.43, 45.23], [0.58, 0.22, 44.36], [3.43, 0.22, 43.31], [0.36, 2.42, 42.0], [3.2, 2.43, 40.96], [5.69, 0.22, 40.09], [1.82, 0.22, 39.04], [5.47, 2.42, 37.73], [1.6, 2.43, 36.69], [4.09, 0.22, 35.82], [0.22, 0.22, 34.77], [3.74, 2.43, 33.43], [6.56, 2.53, 32.47], [2.25, 0.2, 31.84], [5.12, 0.17, 30.68], [1.82, 2.3, 29.6], [4.52, 0.11, 28.15], [3.93, 4.59, 52.8], [0.02, 4.59, 51.91], [3.58, 6.78, 50.69], [6.56, 6.78, 49.73], [2.22, 4.6, 48.52], [5.03, 4.58, 47.59], [1.96, 6.79, 46.27], [4.81, 6.79, 45.23], [0.58, 4.58, 44.36], [3.43, 4.58, 43.31], [0.36, 6.79, 42.0], [3.2, 6.79, 40.96], [5.69, 4.58, 40.09], [1.82, 4.58, 39.04], [5.47, 6.79, 37.73], [1.6, 6.79, 36.69], [4.09, 4.58, 35.82], [0.22, 4.58, 34.77], [3.91, 6.74, 33.52], [6.66, 6.54, 32.25], [2.7, 4.82, 31.02], [5.44, 4.68, 29.92], [1.93, 6.83, 28.93], [6.6, 5.5, 27.39]], "largest_force_eV_per_A": 0.047}, "notes_on_the_results": {"warnings": ["The slab of SrAu₂O₄ carries a field, by which its levels are put 0.37 eV lower at the interface than in its middle. The values are less sure for that.", "Alone, the slab of SrAu₂O₄ has states deep in its gap, as a face that isn't fully reconstructed does. Its bare levels, the dipole and the work may therefore be far from a real surface's, and so may the line-up where the crystals hardly bond.", "The joined cell has next to no gap in r²SCAN, so the offsets depend on how the states there are filled.", "The joined cell has rearranged, moving an atom of In in InBr by 2.4 Å, and another search could end elsewhere.", "The crystals have begun to react or mix, and the values include that. These atoms have lost at least half of their shortest bonds to their own crystal, and are bonded to the other: 1 O of SrAu₂O₄ (from Au to In) and 1 Au of SrAu₂O₄ (from O to Br)."]}, "run_times": ["structure search with the learned potential PET-MAD and D3 (132 atoms): 554 s on 16 vCPUs (AMD EPYC).", "r²SCAN+rVV10 potentials and edges of a bulk crystal in our DFT code, 2 runs (4 to 14 atoms): 7 s each on 16 vCPUs (AMD EPYC).", "HSE06 band edges of a bulk crystal in our DFT code, 2 runs (4 to 14 atoms): 8 to 14 s each on 16 vCPUs (AMD EPYC).", "r²SCAN+rVV10 relaxation of a slab in our DFT code, 5 runs (48 to 132 atoms): 48 to 880 s each on 16 vCPUs (AMD EPYC, Intel Xeon).", "r²SCAN+rVV10 single point of a slab in our DFT code, 5 runs (48 to 132 atoms): 33 to 456 s each on 16 vCPUs (AMD EPYC, Intel Xeon)."]}